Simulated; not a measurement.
{"material": "Pnma Sb₂S₃(100) on Pnma YScO₃(001)", "family": "junctions of semiconductors and insulators", "design": {"substrate": "YScO3", "film": "Sb2S3", "fit": 1}, "method": "One abrupt interface between two stoichiometric slabs in vacuum, at 0 K, with the film strained to the substrate. Indices are on the axes of each space group's standard setting. Each crystal was relaxed beforehand in r²SCAN+rVV10 in VASP. The learned potential PET-MAD ranked its faces and endings, and with D3 chose the arrangement, and but for magnetic metals and some other magnets set the film's thinning and inner displacements and each slab's far face, which DFT holds as they are. r²SCAN+rVV10 in our DFT code (PAW, 480 eV, dipole correction) relaxed up to 6 Å on each side of the interface, and the same atoms of each slab alone, for up to three pairs of endings. The values are those of the pair with the highest work of separation less the cost of its two cuts, which is the potential's less what the bare slabs gain in DFT. Band edges are those of the unstrained bulk crystals in HSE06, plus any spin–orbit shift from r²SCAN in VASP, lined up by the atoms' potentials in each slab's middle, and followed to the interface along any field there.", "check_against_measurements": {"summary": "The valence offsets were compared with published measurements on 103 pairs, whatever face was measured, and the conduction offsets on 40, many of them derived from measured gaps. They were 0.91 and 0.93 eV off (root mean square). Half of the valence offsets were within 0.38 eV, but 19 missed by over 1 eV, and the worst by 3.9 eV. Sorted afterwards, those with a face that is said to be made neutral by a partly filled plane, or with a warning of a field, did no better than predicting no change, and those with a gap of over 6 eV were about 1.2 eV off. The work and the dipole are unchecked. About a fifth of the library was added after this comparison: most of its magnets, ordered alloys and semimetals, every crystal of over 24 atoms, and those with Pr, Nd or a noble gas.", "properties": {"valence offset": {"bar": "missed, with a mean error in a change of 0.92 eV, against a bar of 0.35 and 1.76 for predicting no change", "least_change_taken_as_resolved": "0.95 eV"}, "conduction offset": {"bar": "missed, with a mean error in a change of 0.70 eV, against a bar of 0.35 and 1.42 for predicting no change", "least_change_taken_as_resolved": "0.95 eV"}}}, "warnings": ["Nothing tests how far the two crystals would react in time, or whether this interface could be grown. Other faces, endings or oxygen contents can give very different values."], "substrate": {"formula": "YScO3", "space_group": "Pnma", "lattice_lengths_A": [5.715, 7.888, 5.417], "face": "(001)", "cells_in_the_ending": 1, "outer_planes_before_relaxing": "O₂, O at 0.3 Å, Y₂Sc₂ at 1.0 Å, O at 1.7 Å", "on_the_relaxed_bare_face": "each element's outermost atom lies at a depth of 0.0 Å for O, 0.5 Å for Y and 0.8 Å for Sc", "hse06_gap_eV": 6.3, "r2scan_rvv10_gap_without_spin_orbit_coupling_eV": 5.03, "spin_orbit_coupling_included": true, "bare_ionisation_energy_eV": 6.75, "bare_electron_affinity_eV": 0.45}, "film": {"formula": "Sb2S3", "space_group": "Pnma", "lattice_lengths_A": [11.443, 3.839, 11.22], "face": "(100)", "cells_in_the_ending": 1, "outer_planes_before_relaxing": "S, SbS at 0.8 Å, SbS at 1.9 Å, SbS at 2.8 Å", "on_the_relaxed_bare_face": "each element's outermost atom lies at a depth of 0.0 Å for S and 0.6 Å for Sb", "note": "The lattice lengths are the unstrained crystal's, and the bare levels the strained film's.", "hse06_gap_eV": 1.78, "r2scan_rvv10_gap_without_spin_orbit_coupling_eV": 1.47, "spin_orbit_coupling_included": true, "bare_ionisation_energy_eV": 5.82, "bare_electron_affinity_eV": 4.03}, "fit": "2 cells of Sb₂S₃(100) on 2 of YScO₃(001), with [010] along [010], in 90.2 Å² and 220 atoms; the film is strained by +2.7% and +1.9% in the plane and −1.6% along its normal", "values": {"valence_offset_eV": 1.38, "conduction_offset_eV": -3.14, "work_of_separation_J_per_m2": 0.69, "shortest_distance_across_A": 2.12, "interface_dipole_eV": 0.44, "alignment": "straddling (type I), with the lower conduction edge in Sb₂S₃ and the higher valence edge in Sb₂S₃"}, "standard_errors": {}, "definitions": {"valence_offset_eV": "The film's valence edge less the substrate's.", "conduction_offset_eV": "The film's conduction edge less the substrate's.", "work_of_separation_J_per_m2": "The energy to part the interface into two relaxed slabs, with the film still strained.", "shortest_distance_across_A": "The shortest distance between an atom of the substrate and one of the film.", "interface_dipole_eV": "How far joining raises the film's levels against the substrate's, from where a common vacuum level puts them."}, "search": ["the learned potential PET-MAD, with D3's dispersion, relaxed 32 placings, and has a work of separation of 0.78 J/m² for this one", "YScO₃ ends, before relaxing and in one cell of its face, in O₂, O at 0.3 Å, Y₂Sc₂ at 1.0 Å, O at 1.7 Å", "Sb₂S₃ ends, before relaxing and in one cell of its face, in S, SbS at 0.8 Å, SbS at 1.9 Å, SbS at 2.8 Å"], "other_endings": [], "bonding": "shortest distance across 2.12 Å (Sb–O, the film's atom first); contacts within 1.17 times their covalent radii and 0.7 Å of both atoms' shortest: Sb–O 1.1 per nm² at 2.12 Å, S–Sc 2.2 per nm² at 2.77–2.78 Å, S–Y 4.4 per nm² at 2.97–3.42 Å", "structure": {"cell_A": [[0.0, 7.888, 0.0], [-11.43, 0.0, 0.0], [0.0, 0.0, 56.0]], "symbols": "O O O Y Sc Sc Y O O O O O O Y Sc Sc Y O O O O O O Y Sc Sc Y O O O O O O Y Sc Sc Y O O O O O O Y Sc Sc Y O O O O O O Y Sc Sc Y O O O O O O Y Sc Sc Y O O O O O O Y Sc Sc Y O O O O O O Y Sc Sc Y O O O O O O Y Sc Sc Y O O O O O O Y Sc Sc Y O O O O O O Y Sc Sc Y O O O O O O Y Sc Sc Y O O O O O O Y Sc Sc Y O O O S Sb S S Sb Sb S S Sb S S Sb S S Sb Sb S S Sb S S Sb S S Sb Sb S S Sb S S Sb S S Sb Sb S S Sb S S Sb S S Sb Sb S S Sb S S Sb S S Sb Sb S S Sb S S Sb S S Sb Sb S S Sb S S Sb S S Sb Sb S S Sb S", "substrate_atoms": 140, "positions_from_the_learned_potential_A": [[-3.63, 3.76, 7.55], [-3.62, 0.18, 7.56], [-5.39, 5.92, 7.82], [-2.64, 1.97, 8.3], [-5.49, 7.85, 8.34], [-5.49, 3.98, 8.34], [-3.11, 5.92, 8.33], [-0.37, 1.97, 8.59], [-1.65, 4.49, 9.41], [-1.65, 7.34, 9.41], [-4.63, 4.36, 10.1], [-4.63, 7.46, 10.1], [-3.18, 1.97, 10.37], [-0.36, 5.91, 10.88], [-2.81, 7.87, 11.05], [-2.81, 3.96, 11.05], [-5.33, 1.97, 11.16], [-2.52, 5.92, 11.75], [-1.1, 3.38, 12.09], [-1.1, 0.57, 12.09], [-3.96, 3.41, 12.72], [-3.96, 0.53, 12.72], [-5.39, 5.92, 13.04], [-2.49, 1.97, 13.64], [-5.71, 0.0, 13.74], [-5.71, 3.94, 13.74], [-3.22, 5.92, 13.85], [-0.33, 1.97, 14.45], [-1.76, 4.48, 14.77], [-1.76, 7.36, 14.77], [-4.61, 4.48, 15.43], [-4.61, 7.36, 15.43], [-3.18, 1.97, 15.75], [-0.36, 5.92, 16.35], [-2.86, 0.0, 16.45], [-2.86, 3.94, 16.45], [-5.35, 1.97, 16.56], [-2.53, 5.92, 17.15], [-1.1, 3.41, 17.48], [-1.1, 0.53, 17.48], [-3.96, 3.41, 18.14], [-3.96, 0.53, 18.14], [-5.39, 5.92, 18.46], [-2.49, 1.97, 19.06], [-5.71, 0.0, 19.16], [-5.71, 3.94, 19.16], [-3.22, 5.92, 19.26], [-0.33, 1.97, 19.86], [-1.76, 4.48, 20.19], [-1.76, 7.36, 20.19], [-4.61, 4.47, 20.84], [-4.61, 7.35, 20.84], [-3.13, 1.97, 21.2], [-0.42, 5.92, 21.69], [-2.87, 0.01, 21.94], [-2.87, 3.94, 21.93], [-5.32, 1.98, 22.0], [-2.6, 5.92, 22.63], [-0.92, 3.76, 22.62], [-0.92, 0.18, 22.62], [-4.06, 3.38, 23.55], [-4.07, 0.58, 23.54], [-5.43, 5.92, 24.05], [-2.8, 1.97, 25.01], [-5.88, 7.87, 24.54], [-5.88, 3.97, 24.54], [-3.13, 5.91, 24.77], [-0.53, 1.97, 24.73], [-2.02, 4.15, 25.29], [-2.04, 7.68, 25.28], [-9.34, 3.76, 7.55], [-9.34, 0.18, 7.56], [-11.1, 5.92, 7.82], [-8.35, 1.97, 8.3], [-11.21, 7.85, 8.34], [-11.21, 3.98, 8.34], [-8.82, 5.92, 8.33], [-6.08, 1.97, 8.59], [-7.37, 4.49, 9.41], [-7.36, 7.34, 9.41], [-10.35, 4.36, 10.1], [-10.34, 7.46, 10.1], [-8.9, 1.97, 10.37], [-6.07, 5.91, 10.88], [-8.53, 7.87, 11.05], [-8.53, 3.96, 11.05], [-11.05, 1.97, 11.16], [-8.23, 5.92, 11.75], [-6.82, 3.38, 12.09], [-6.82, 0.57, 12.09], [-9.67, 3.41, 12.72], [-9.67, 0.53, 12.72], [-11.1, 5.92, 13.04], [-8.21, 1.97, 13.64], [0.0, 0.0, 13.74], [0.0, 3.94, 13.74], [-8.94, 5.92, 13.85], [-6.04, 1.97, 14.45], [-7.47, 4.48, 14.77], [-7.47, 7.36, 14.77], [-10.33, 4.48, 15.43], [-10.33, 7.36, 15.43], [-8.9, 1.97, 15.75], [-6.08, 5.92, 16.35], [-8.57, 0.0, 16.45], [-8.57, 3.94, 16.45], [-11.07, 1.97, 16.56], [-8.25, 5.92, 17.15], [-6.82, 3.41, 17.48], [-6.82, 0.53, 17.48], [-9.67, 3.41, 18.14], [-9.67, 0.53, 18.14], [-11.1, 5.92, 18.46], [-8.21, 1.97, 19.06], [0.0, 0.0, 19.16], [0.0, 3.94, 19.16], [-8.94, 5.92, 19.26], [-6.04, 1.97, 19.86], [-7.47, 4.48, 20.19], [-7.47, 7.36, 20.19], [-10.27, 4.54, 20.77], [-10.28, 7.3, 20.77], [-8.94, 1.97, 21.16], [-6.07, 5.91, 21.73], [-8.62, 0.0, 21.83], [-8.62, 3.94, 21.83], [-11.1, 1.97, 22.03], [-8.21, 5.92, 22.53], [-6.84, 3.42, 22.84], [-6.85, 0.55, 22.85], [-9.74, 3.41, 23.51], [-9.74, 0.53, 23.51], [-10.99, 5.92, 24.4], [-8.25, 1.97, 24.36], [-0.24, 0.0, 24.46], [-0.23, 3.93, 24.46], [-8.77, 5.92, 24.6], [-6.04, 1.98, 25.16], [-7.73, 4.16, 25.37], [-7.73, 7.68, 25.39], [-10.55, 2.01, 48.45], [-0.77, 3.99, 47.8], [-7.69, 3.99, 47.71], [-2.65, 2.02, 46.75], [-8.79, 2.02, 46.57], [-4.89, 4.0, 45.88], [-11.36, 3.99, 45.52], [-6.2, 2.02, 44.87], [-1.66, 2.04, 44.51], [-3.42, 4.0, 43.87], [-9.06, 2.03, 42.84], [-7.32, 4.04, 42.2], [-0.43, 3.99, 41.92], [-5.56, 2.02, 41.14], [-10.63, 2.03, 40.87], [-3.21, 4.03, 40.21], [-8.28, 4.02, 39.94], [-1.98, 2.05, 39.16], [-6.52, 2.01, 38.88], [-4.78, 4.01, 38.24], [-10.49, 2.04, 37.2], [-0.81, 3.97, 36.57], [-7.69, 4.03, 36.29], [-2.56, 2.04, 35.49], [-8.92, 2.06, 35.23], [-4.91, 3.99, 34.58], [-11.27, 4.0, 34.31], [-6.15, 2.02, 33.53], [-1.59, 2.08, 33.24], [-3.34, 4.01, 32.61], [-9.14, 1.94, 31.51], [-7.19, 3.77, 30.89], [-0.48, 3.89, 30.48], [-5.66, 1.96, 29.9], [-10.56, 1.97, 29.49], [-2.79, 3.96, 29.12], [-8.4, 4.03, 28.71], [-1.92, 1.97, 27.78], [-6.36, 1.98, 27.31], [-4.78, 3.96, 27.06], [-10.55, 5.96, 48.45], [-0.77, 0.05, 47.8], [-7.69, 0.05, 47.71], [-2.65, 5.96, 46.75], [-8.79, 5.97, 46.57], [-4.89, 0.05, 45.88], [-11.36, 0.05, 45.52], [-6.2, 5.96, 44.87], [-1.66, 5.98, 44.51], [-3.42, 0.05, 43.87], [-9.06, 5.98, 42.84], [-7.32, 0.09, 42.2], [-0.43, 0.05, 41.92], [-5.56, 5.97, 41.14], [-10.63, 5.97, 40.87], [-3.21, 0.08, 40.21], [-8.28, 0.07, 39.94], [-1.98, 6.0, 39.16], [-6.52, 5.95, 38.88], [-4.78, 0.07, 38.24], [-10.49, 5.98, 37.2], [-0.81, 0.02, 36.57], [-7.69, 0.09, 36.29], [-2.56, 5.99, 35.49], [-8.92, 6.0, 35.23], [-4.91, 0.05, 34.58], [-11.27, 0.06, 34.31], [-6.15, 5.96, 33.53], [-1.59, 6.02, 33.24], [-3.34, 0.07, 32.61], [-9.16, 5.96, 31.63], [-7.32, 7.83, 30.96], [-0.51, 0.07, 30.49], [-5.62, 5.89, 29.94], [-10.27, 5.9, 29.49], [-2.75, 7.89, 29.15], [-8.37, 7.78, 28.7], [-1.98, 5.93, 27.77], [-6.63, 5.93, 27.71], [-4.81, 7.87, 27.08]], "relaxed_positions_A": [[-3.63, 3.76, 7.55], [-3.62, 0.18, 7.56], [-5.39, 5.92, 7.82], [-2.64, 1.97, 8.3], [-5.49, 7.85, 8.34], [-5.49, 3.98, 8.34], [-3.11, 5.92, 8.33], [-0.37, 1.97, 8.59], [-1.65, 4.49, 9.41], [-1.65, 7.34, 9.41], [-4.63, 4.36, 10.1], [-4.63, 7.46, 10.1], [-3.18, 1.97, 10.37], [-0.36, 5.91, 10.88], [-2.81, 7.87, 11.05], [-2.81, 3.96, 11.05], [-5.33, 1.97, 11.16], [-2.52, 5.92, 11.75], [-1.1, 3.38, 12.09], [-1.1, 0.57, 12.09], [-3.96, 3.41, 12.72], [-3.96, 0.53, 12.72], [-5.39, 5.92, 13.04], [-2.49, 1.97, 13.64], [-5.71, 0.0, 13.74], [-5.71, 3.94, 13.74], [-3.22, 5.92, 13.85], [-0.33, 1.97, 14.45], [-1.76, 4.48, 14.77], [-1.76, 7.36, 14.77], [-4.61, 4.48, 15.43], [-4.61, 7.36, 15.43], [-3.18, 1.97, 15.75], [-0.36, 5.92, 16.35], [-2.86, 0.0, 16.45], [-2.86, 3.94, 16.45], [-5.35, 1.97, 16.56], [-2.53, 5.92, 17.15], [-1.1, 3.41, 17.48], [-1.1, 0.53, 17.48], [-3.96, 3.41, 18.14], [-3.96, 0.53, 18.14], [-5.39, 5.92, 18.46], [-2.49, 1.97, 19.06], [-5.71, 0.0, 19.16], [-5.71, 3.94, 19.16], [-3.22, 5.92, 19.26], [-0.33, 1.97, 19.86], [-1.76, 4.48, 20.19], [-1.76, 7.36, 20.19], [-4.6, 4.48, 20.85], [-4.61, 7.37, 20.86], [-3.12, 1.97, 21.21], [-0.43, 5.92, 21.69], [-2.86, 0.01, 21.94], [-2.86, 3.93, 21.93], [-5.3, 1.95, 21.98], [-2.59, 5.92, 22.63], [-0.91, 3.75, 22.62], [-0.91, 0.19, 22.62], [-4.06, 3.35, 23.55], [-4.07, 0.57, 23.57], [-5.41, 5.91, 24.05], [-2.75, 1.98, 25.0], [-5.86, 7.87, 24.53], [-5.86, 3.96, 24.49], [-3.11, 5.93, 24.77], [-0.49, 1.98, 24.75], [-2.02, 4.16, 25.28], [-2.03, 7.7, 25.28], [-9.34, 3.76, 7.55], [-9.34, 0.18, 7.56], [-11.1, 5.92, 7.82], [-8.35, 1.97, 8.3], [-11.21, 7.85, 8.34], [-11.21, 3.98, 8.34], [-8.82, 5.92, 8.33], [-6.08, 1.97, 8.59], [-7.37, 4.49, 9.41], [-7.36, 7.34, 9.41], [-10.35, 4.36, 10.1], [-10.34, 7.46, 10.1], [-8.9, 1.97, 10.37], [-6.07, 5.91, 10.88], [-8.53, 7.87, 11.05], [-8.53, 3.96, 11.05], [-11.05, 1.97, 11.16], [-8.23, 5.92, 11.75], [-6.82, 3.38, 12.09], [-6.82, 0.57, 12.09], [-9.67, 3.41, 12.72], [-9.67, 0.53, 12.72], [-11.1, 5.92, 13.04], [-8.21, 1.97, 13.64], [0.0, 0.0, 13.74], [0.0, 3.94, 13.74], [-8.94, 5.92, 13.85], [-6.04, 1.97, 14.45], [-7.47, 4.48, 14.77], [-7.47, 7.36, 14.77], [-10.33, 4.48, 15.43], [-10.33, 7.36, 15.43], [-8.9, 1.97, 15.75], [-6.08, 5.92, 16.35], [-8.57, 0.0, 16.45], [-8.57, 3.94, 16.45], [-11.07, 1.97, 16.56], [-8.25, 5.92, 17.15], [-6.82, 3.41, 17.48], [-6.82, 0.53, 17.48], [-9.67, 3.41, 18.14], [-9.67, 0.53, 18.14], [-11.1, 5.92, 18.46], [-8.21, 1.97, 19.06], [0.0, 0.0, 19.16], [0.0, 3.94, 19.16], [-8.94, 5.92, 19.26], [-6.04, 1.97, 19.86], [-7.47, 4.48, 20.19], [-7.47, 7.36, 20.19], [-10.28, 4.54, 20.78], [-10.28, 7.3, 20.78], [-8.93, 1.97, 21.18], [-6.07, 5.92, 21.72], [-8.63, -0.01, 21.83], [-8.62, 3.95, 21.82], [-11.1, 1.97, 22.03], [-8.2, 5.91, 22.54], [-6.83, 3.39, 22.84], [-6.85, 0.54, 22.87], [-9.73, 3.43, 23.52], [-9.73, 0.52, 23.52], [-10.98, 5.92, 24.41], [-8.24, 1.98, 24.34], [-0.22, 0.01, 24.47], [-0.21, 3.94, 24.47], [-8.77, 5.89, 24.61], [-6.03, 1.97, 25.19], [-7.7, 4.12, 25.38], [-7.7, 7.63, 25.44], [-10.66, 2.0, 48.55], [-0.88, 3.98, 47.91], [-7.8, 3.97, 47.82], [-2.76, 2.0, 46.86], [-8.9, 2.0, 46.67], [-5.0, 3.98, 45.99], [-11.46, 3.97, 45.63], [-6.3, 2.0, 44.98], [-1.77, 2.02, 44.61], [-3.53, 3.98, 43.97], [-9.17, 2.02, 42.95], [-7.43, 4.02, 42.31], [-0.53, 3.97, 42.03], [-5.67, 2.0, 41.24], [-10.73, 2.01, 40.98], [-3.32, 4.01, 40.32], [-8.39, 4.0, 40.05], [-2.08, 2.03, 39.27], [-6.63, 1.99, 38.98], [-4.89, 4.0, 38.35], [-10.6, 2.02, 37.3], [-0.91, 3.95, 36.68], [-7.8, 4.01, 36.4], [-2.67, 2.02, 35.6], [-9.02, 2.04, 35.34], [-5.01, 3.97, 34.69], [-11.38, 3.98, 34.42], [-6.25, 2.0, 33.64], [-1.7, 2.06, 33.35], [-3.44, 3.99, 32.72], [-9.18, 1.86, 31.64], [-7.11, 3.82, 30.89], [-0.49, 3.89, 30.68], [-5.67, 2.04, 29.91], [-10.7, 1.94, 29.69], [-3.16, 3.95, 29.03], [-8.55, 4.04, 28.85], [-1.99, 1.95, 27.87], [-6.41, 2.02, 27.27], [-4.72, 3.91, 27.02], [-10.66, 5.94, 48.55], [-0.88, 0.03, 47.91], [-7.8, 0.03, 47.82], [-2.76, 5.94, 46.86], [-8.9, 5.95, 46.67], [-5.0, 0.03, 45.99], [-11.46, 0.03, 45.63], [-6.3, 5.94, 44.98], [-1.77, 5.96, 44.61], [-3.53, 0.03, 43.97], [-9.17, 5.96, 42.95], [-7.43, 0.07, 42.31], [-0.53, 0.03, 42.03], [-5.67, 5.95, 41.24], [-10.73, 5.95, 40.98], [-3.32, 0.06, 40.32], [-8.39, 0.05, 40.05], [-2.08, 5.98, 39.27], [-6.63, 5.93, 38.98], [-4.89, 0.05, 38.35], [-10.6, 5.96, 37.3], [-0.91, 0.0, 36.68], [-7.8, 0.07, 36.4], [-2.67, 5.97, 35.6], [-9.02, 5.98, 35.34], [-5.01, 0.03, 34.69], [-11.38, 0.04, 34.42], [-6.25, 5.94, 33.64], [-1.7, 6.0, 33.35], [-3.44, 0.05, 32.72], [-9.21, 6.01, 31.78], [-7.5, 7.86, 31.1], [-0.68, 0.09, 30.68], [-5.64, 5.82, 29.95], [-10.4, 5.73, 29.69], [-2.83, 7.88, 29.24], [-8.36, 7.8, 28.77], [-2.06, 5.92, 27.87], [-6.75, 6.1, 27.74], [-4.88, 7.86, 27.13]], "largest_force_eV_per_A": 0.032}, "run_times": ["structure search with the learned potential PET-MAD and D3 (220 atoms): 618 s on 16 vCPUs (AMD EPYC).", "r²SCAN+rVV10 potentials and edges of a bulk crystal in our DFT code, 2 runs (20 atoms): 6 to 13 s each on 16 vCPUs (AMD EPYC).", "HSE06 band edges of a bulk crystal in our DFT code (20 atoms): 14 s on 60 vCPUs (AMD EPYC).", "HSE06 band edges of a bulk crystal in our DFT code (20 atoms): 18 s on 16 vCPUs (AMD EPYC).", "r²SCAN+rVV10 relaxation of a slab in our DFT code, 3 runs (80 to 220 atoms): 89 to 1,511 s each on 16 vCPUs (AMD EPYC).", "r²SCAN+rVV10 single point of a slab in our DFT code, 3 runs (80 to 220 atoms): 74 to 599 s each on 16 vCPUs (AMD EPYC, Intel Xeon)."]}